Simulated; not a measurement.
{"series": "Wet etching by water, helped by F⁻, with 3 further water molecules: Si–F, with OH or OSiH₃ on the centre", "what_changes": "the number of OSiH₃ groups on the centre", "about": "These values are gathered from the members' own records, and the series may have further members that aren't given here. A pair of members is compared in the methods that have both. The methods disagree on it if two put it in opposite orders, each by more than any stated margin, and it's otherwise too close to tell if one is within that margin. Signs are counted likewise. A percentage is null where the mean size is within the margin. Agreement between methods doesn't show that they're right.", "quantities": [{"quantity": "the free-energy barrier at 25 °C, in kJ/mol, as the largest rise from the separate reactants, their complex or an intermediate", "methods_and_checks": ["Each cluster is a free molecule, whose name gives the bond that breaks after a dash, or as atoms 1 and 2 of its SMILES, and one step's rate isn't a film's etch rate. The functionals' values are def2-TZVPD single points by PySCF 2.15.1, in SMD water unless another continuum is named, on B3LYP-D4's structures, which a learned potential proposed, and with B3LYP-D4's vibrations. Any CCSD(T) is Psi4 1.11's DLPNO, with MP2's correction to the basis limit and ωB97M-V's solvation. The separate reactants are the cluster alone, and the etchant with its waters, each at 1 mol/L but for water, which is pure. Every method's barrier is along the path whose top is the lowest found by ωB97M-V, though it may start from a minimum beside that path, and every method's highest free energy is on that same path, which needn't be the lowest by the other methods. These calculations missed their check against measurements. ωB97M-V's barriers are 13 kJ/mol (17%) off on average for molecules in water, and order 49 of 53 clearly different pairs rightly, but its differences are about as far off as the measured ones are large. Against films' etch rates it's 27 kJ/mol (30%) off for Si, Ge and their compounds, and 44 (54%) too low for metals' oxides. It orders only 24 of 35 clear pairs of films rightly, and wrongly makes nitride faster than silica in dilute HF, and Ge slower than Si in H₂O₂.", "Water's own path also runs in such a bath, so a barrier above water's doesn't mean that this etchant slows the step."], "members": [{"member": "Si(OH)₃–F", "note": "Associative. Its record lists a doubt.", "ωB97M-V": 72.3, "PBE0-D3(BJ)": 69.8, "r²SCAN-D4": 60.5, "LC-ωPBE-D3(BJ)": 75.7, "CCSD(T)": 85.3, "ωB97M-V in C-PCM": 65.0}, {"member": "Si(OSiH₃)₃–F", "note": "Associative.", "ωB97M-V": 69.4, "PBE0-D3(BJ)": 73.7, "r²SCAN-D4": 63.7, "LC-ωPBE-D3(BJ)": 76.3}]}, {"quantity": "the path's highest free energy above the separate reactants at 25 °C, in kJ/mol", "methods_and_checks": ["Each cluster is a free molecule, whose name gives the bond that breaks after a dash, or as atoms 1 and 2 of its SMILES, and one step's rate isn't a film's etch rate. The functionals' values are def2-TZVPD single points by PySCF 2.15.1, in SMD water unless another continuum is named, on B3LYP-D4's structures, which a learned potential proposed, and with B3LYP-D4's vibrations. Any CCSD(T) is Psi4 1.11's DLPNO, with MP2's correction to the basis limit and ωB97M-V's solvation. The separate reactants are the cluster alone, and the etchant with its waters, each at 1 mol/L but for water, which is pure. Every method's barrier is along the path whose top is the lowest found by ωB97M-V, though it may start from a minimum beside that path, and every method's highest free energy is on that same path, which needn't be the lowest by the other methods. These calculations missed their check against measurements. ωB97M-V's barriers are 13 kJ/mol (17%) off on average for molecules in water, and order 49 of 53 clearly different pairs rightly, but its differences are about as far off as the measured ones are large. Against films' etch rates it's 27 kJ/mol (30%) off for Si, Ge and their compounds, and 44 (54%) too low for metals' oxides. It orders only 24 of 35 clear pairs of films rightly, and wrongly makes nitride faster than silica in dilute HF, and Ge slower than Si in H₂O₂.", "Water's own path also runs in such a bath, so a barrier above water's doesn't mean that this etchant slows the step."], "members": [{"member": "Si(OH)₃–F", "ωB97M-V": 72.3, "PBE0-D3(BJ)": 69.8, "r²SCAN-D4": 60.5, "LC-ωPBE-D3(BJ)": 75.7, "CCSD(T)": 85.3, "ωB97M-V in C-PCM": 65.0}, {"member": "Si(OSiH₃)₃–F", "ωB97M-V": 69.4, "PBE0-D3(BJ)": 73.7, "r²SCAN-D4": 63.7, "LC-ωPBE-D3(BJ)": 76.3}]}]}